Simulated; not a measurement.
{"series": "Ordered monolayers: R = biphenyl-4-yl; bare TiN(100); 3.20 molecules per nm²", "what_changes": "the head", "about": "These values are gathered from the members' own records, and the series may have further members that aren't given here. A pair of members is compared in the methods that have both. The methods disagree on it if two put it in opposite orders, each by more than any stated margin, and it's otherwise too close to tell if one is within that margin. Signs are counted likewise. A percentage is null where the mean size is within the margin. Agreement between methods doesn't show that they're right.", "quantities": [{"quantity": "the energy of the equation, per molecule, in eV", "methods_and_checks": ["Plane-wave PAW DFT in VASP 6.6.1, at 0 K with no vibrations. rev-vdW-DF2 relaxed the structures, and r²SCAN+rVV10, optB88-vdW and BEEF-vdW are single points on those. These calculations missed our marks against measured monolayers, as their changes of work function are off by 69 to 87%, mostly too negative, and their energies are unchecked. A second, harder search of 55 random layers found a packing over 0.1 eV lower for 3 of them, by up to 0.3 eV (16%). It moved their changes of work function, which depend strongly on the packing, by about 0.14 eV (12%) on average, and by up to 1.6 eV."], "members": [{"member": "R–COOH → RCOO* + ½ H₂", "rev-vdW-DF2": -2.79, "r²SCAN+rVV10": -3.1, "optB88-vdW": -3.21, "BEEF-vdW": -2.5}, {"member": "R–PO(OH)₂ → RPO₃H* + ½ H₂", "rev-vdW-DF2": -3.56, "r²SCAN+rVV10": -3.93, "optB88-vdW": -4.0, "BEEF-vdW": -3.2}, {"member": "R–SH → RS* + ½ H₂", "rev-vdW-DF2": -2.04, "r²SCAN+rVV10": -2.26, "optB88-vdW": -2.38, "BEEF-vdW": -1.52}], "agreement": {"margin": 0.1, "all methods": {"on_each_member's_sign": {"agree": 3, "disagree": 0}, "on_each_pair's_order": {"agree": 3, "disagree": 0}}, "r²SCAN+rVV10 against rev-vdW-DF2": {"on_each_member's_sign": {"agree": 3, "disagree": 0}, "on_each_pair's_order": {"agree": 3, "disagree": 0}, "mean_difference": -0.3, "mean_absolute_difference_as_percent_of_the_mean_size": 10.7, "mean_absolute_difference_in_changes_between_members_as_percent_of_their_mean_size": 9.9}, "optB88-vdW against rev-vdW-DF2": {"on_each_member's_sign": {"agree": 3, "disagree": 0}, "on_each_pair's_order": {"agree": 3, "disagree": 0}, "mean_difference": -0.4, "mean_absolute_difference_as_percent_of_the_mean_size": 14.3, "mean_absolute_difference_in_changes_between_members_as_percent_of_their_mean_size": 6.6}, "BEEF-vdW against rev-vdW-DF2": {"on_each_member's_sign": {"agree": 3, "disagree": 0}, "on_each_pair's_order": {"agree": 3, "disagree": 0}, "mean_difference": 0.39, "mean_absolute_difference_as_percent_of_the_mean_size": 13.9, "mean_absolute_difference_in_changes_between_members_as_percent_of_their_mean_size": 15.1}}}, {"quantity": "the change of work function, in eV", "methods_and_checks": ["Plane-wave PAW DFT in VASP 6.6.1, at 0 K with no vibrations. rev-vdW-DF2 relaxed the structures, and r²SCAN+rVV10, optB88-vdW and BEEF-vdW are single points on those. These calculations missed our marks against measured monolayers, as their changes of work function are off by 69 to 87%, mostly too negative, and their energies are unchecked. A second, harder search of 55 random layers found a packing over 0.1 eV lower for 3 of them, by up to 0.3 eV (16%). It moved their changes of work function, which depend strongly on the packing, by about 0.14 eV (12%) on average, and by up to 1.6 eV."], "members": [{"member": "R–COOH → RCOO* + ½ H₂", "rev-vdW-DF2": 0.11, "r²SCAN+rVV10": 0.24, "optB88-vdW": 0.15, "BEEF-vdW": 0.23}, {"member": "R–PO(OH)₂ → RPO₃H* + ½ H₂", "rev-vdW-DF2": -0.36, "r²SCAN+rVV10": -0.24, "optB88-vdW": -0.31, "BEEF-vdW": -0.23}, {"member": "R–SH → RS* + ½ H₂", "rev-vdW-DF2": 0.84, "r²SCAN+rVV10": 1.04, "optB88-vdW": 0.88, "BEEF-vdW": 0.97}], "agreement": {"margin": 0.3, "all methods": {"on_each_member's_sign": {"agree": 1, "disagree": 0, "too_close_to_tell": 2}, "on_each_pair's_order": {"agree": 3, "disagree": 0}}, "r²SCAN+rVV10 against rev-vdW-DF2": {"on_each_member's_sign": {"agree": 1, "disagree": 0, "too_close_to_tell": 2}, "on_each_pair's_order": {"agree": 3, "disagree": 0}, "mean_difference": 0.15, "mean_absolute_difference_as_percent_of_the_mean_size": 34.4, "mean_absolute_difference_in_changes_between_members_as_percent_of_their_mean_size": 6.7}, "optB88-vdW against rev-vdW-DF2": {"on_each_member's_sign": {"agree": 2, "disagree": 0, "too_close_to_tell": 1}, "on_each_pair's_order": {"agree": 3, "disagree": 0}, "mean_difference": 0.0433, "mean_absolute_difference_as_percent_of_the_mean_size": 9.9, "mean_absolute_difference_in_changes_between_members_as_percent_of_their_mean_size": 0.8}, "BEEF-vdW against rev-vdW-DF2": {"on_each_member's_sign": {"agree": 1, "disagree": 0, "too_close_to_tell": 2}, "on_each_pair's_order": {"agree": 3, "disagree": 0}, "mean_difference": 0.127, "mean_absolute_difference_as_percent_of_the_mean_size": 29.0, "mean_absolute_difference_in_changes_between_members_as_percent_of_their_mean_size": 0.8}}}]}